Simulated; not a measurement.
{"formula": "Y2Zr", "space_group": "C2/m", "property": "plasma frequency and Fermi velocity", "method": {"name": "r²SCAN", "program": "The DFT code and BoltzTraP2 26.3.1", "known_error": "In our tests on 28 metals, its plasma frequencies missed the measured ones by 13% in the median and were mostly too high, most of all in the magnets Fe and FeSn, at 1.7 and 2.6 times the measured."}, "notes": ["BoltzTraP2 interpolated the bands from 1202 irreducible k-points. The sums over the Fermi surface are at 300 K, without spin–orbit coupling. The plasma frequency is Drude's, unscreened. All electrons are taken to have one mean free path λ, which isn't calculated. Correlations that make electrons heavier are left out.", "These are the figures of the magnetic order that is given, and can change much with that order."], "caution": "The crystal's structure or ground state is in some doubt; see the notes after the results.", "values": {"plasma_frequency_eV": 2.1, "rms_fermi_velocity_1e5_m_per_s": 2.47, "resistivity_times_mean_free_path_1e-16_ohm_m2": 29.1, "lowest_plasma_frequency_eV": 1.12, "highest_plasma_frequency_eV": 3.0, "resistivity_times_mean_free_path_along_best_axis_1e-16_ohm_m2": 14.7, "resistivity_times_mean_free_path_along_worst_axis_1e-16_ohm_m2": 88.6}, "structure": {"cell": {"a": 12.807, "b": 3.51, "c": 8.087, "beta": 102.79}, "sites": [["Y", "4i", 0.13, 0, 0.0328], ["Y", "4i", 0.1844, 0, 0.6361], ["Zr", "4i", 0.4733, 0, 0.681]], "relaxed_in": "r²SCAN", "starting_structure": "a guess, made by putting other elements into another crystal's structure, and relaxing or resizing it with learned potentials"}, "ground_state": {"method": "r²SCAN", "program": "dft", "energy_above_hull_meV_per_atom": 94, "magnetic_order": "antiferromagnetic", "kind_of_order_is_decided_in_this_method": false}, "notes_on_the_results": {"notes": ["The plasma frequency is 3.00 eV along b, 1.73 along a and 1.12 normal to the ab plane, with a root mean square of 2.10. On their own k-mesh, these sums have 0.82 states per eV and atom at the Fermi level.", "The resistivity times λ is 14.7 × 10⁻¹⁶ Ω m² along b, 42.2 at 3° from a and 88.6 at 3° from the normal to the ab plane, with a harmonic mean of 29.1.", "The remaining notes are on the crystal's structure and ground state.", "The magnetic order is undecided, since the lowest states are too close to rank with confidence. DFT often gives a metal weak moments that the real one lacks, so this one's may not be real."]}, "run_times": {"this_property": ["r²SCAN single point with band energies, 8 runs (12 atoms, 324 k-points, spin-polarised): from 34 s to 2.1 min (both of those: bands at 320 k-points) on 16 vCPUs, summing to 11 min.", "BoltzTraP2, band interpolation and Boltzmann transport, 4 runs (12 atoms, 24 bands): from 4 s (64 irreducible k-points) to 13 s (1,202 irreducible k-points) on 4 vCPUs (AMD EPYC), summing to 28 s.", "Together these used 3.0 vCPU-hours."]}}